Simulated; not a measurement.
{"formula": "Sc4NSe3", "space_group": "Cmmm", "property": "Bader charges", "method": {"name": "r²SCAN, with Bader's analysis of the density", "program": "our DFT code", "known_error": "In our tests on over 100 crystals, our DFT code's and VASP's mean charges of an element differed by 0.01 e in the median, and by about 0.3 e at most, in perchlorates, where our DFT code's match a calculation with all the electrons."}, "notes": ["Sites are numbered by element in the order of the structure's list, and are given only where an element's atoms differ by 0.05 e or more.", "A Bader charge is not an oxidation state: in a salt it's usually smaller, and in an alloy it also counts how the atoms share the space.", "Our own script averages the atoms' charges, and gives any maximum of the density on a bond between two like atoms of a non-metal or metalloid to those atoms.", "Electrons between the atoms, as in an electride, count as an atom's unless the density has a maximum there."], "structure": {"cell": {"a": 7.545, "b": 10.549, "c": 3.631}, "sites": [["Sc", "4g", 0.2964, 0, 0], ["Sc", "4j", 0, 0.2873, 0.5], ["N", "2c", 0.5, 0, 0.5], ["Se", "2d", 0, 0, 0.5], ["Se", "4e", 0.25, 0.25, 0]], "relaxed_in": "r²SCAN", "starting_structure": "a guess, made by putting other elements into a known structure and scaling its cell"}, "values": {"mean_charges_e": {"Sc": 1.62, "N": -2.09, "Se": -1.46}, "charges_of_unlike_sites_e": {"Se1": -1.36, "Se2": -1.51}, "mean_basin_volumes_Å3": {"Sc": 10.9, "N": 17.2, "Se": 27.9}}, "ground_state": {"method": "r²SCAN", "program": "our DFT code", "energy_above_hull_meV_per_atom": 119, "magnetic_order": "none"}, "run_times": {"this_property": ["Our DFT code, r²SCAN single point with Bader charges (8 atoms, 600 k-points): 28 s on 4 vCPUs (AMD EPYC)."]}}